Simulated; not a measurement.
{"formula": "Ca2MnSe3", "space_group": "Pnma", "property": "Bader charges", "method": {"name": "r²SCAN, with Bader's analysis of the density", "program": "our DFT code", "known_error": "In our tests on over 100 crystals, our DFT code's and VASP's mean charges of an element differed by 0.01 e in the median, and by about 0.3 e at most, in perchlorates, where our DFT code's match a calculation with all the electrons."}, "notes": ["Sites are numbered by element in the order of the structure's list, and are given only where an element's atoms differ by 0.05 e or more.", "A Bader charge is not an oxidation state: in a salt it's usually smaller, and in an alloy it also counts how the atoms share the space.", "Our own script averages the atoms' charges, and gives any maximum of the density on a bond between two like atoms of a non-metal or metalloid to those atoms.", "The remaining notes are on the crystal's structure and ground state.", "r²SCAN can choose the wrong magnetic order, or give one to a crystal that really has none."], "caution": "The crystal's structure or ground state is in some doubt; see the notes after the results.", "values": {"mean_charges_e": {"Ca": 1.52, "Mn": 1.06, "Se": -1.37}, "charges_of_unlike_sites_e": {"Se1": -1.31, "Se2": -1.4, "Se3": -1.4}, "mean_basin_volumes_Å3": {"Ca": 14.5, "Mn": 13.8, "Se": 35.2}}, "structure": {"cell": {"a": 8.672, "b": 4.083, "c": 16.759}, "sites": [["Ca", "4c", 0.0956, 0.25, 0.2198], ["Ca", "4c", 0.2145, 0.25, 0.9537], ["Mn", "4c", 0.1049, 0.25, 0.6263], ["Se", "4c", 0.0505, 0.25, 0.4022], ["Se", "4c", 0.1642, 0.25, 0.773], ["Se", "4c", 0.3715, 0.25, 0.5716]], "relaxed_in": "r²SCAN", "starting_structure": "a guess, made by putting other elements into another crystal's structure, and relaxing or resizing it with learned potentials"}, "ground_state": {"method": "r²SCAN", "program": "our DFT code", "energy_above_hull_meV_per_atom": 96, "magnetic_order": "antiferromagnetic"}, "notes_on_the_results": {"notes": ["The remaining notes are on the crystal's structure and ground state.", "Without a U, the gap in r²SCAN of a compound with moments on an open d shell can be several times too narrow."]}, "run_times": {"this_property": ["Our DFT code, r²SCAN single point with Bader charges (48 atoms, 48 k-points, spin-polarised): 3.2 min on 16 vCPUs (AMD EPYC)."]}}